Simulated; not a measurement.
{"property": "how strain changes a point defect's energies", "host": "bixbyite In2O3", "formula": "In2O3", "defect": "Ga on a site of In paired with a vacancy of O", "symbol": "Ga_In–v_O", "method": "Plane-wave PAW DFT, in a supercell of 160 sites with one k-point away from Γ, Gaussian smearing of 0.01 eV and no symmetry, at 0 K and without vibrations, dispersion or spin–orbit coupling. Each charge starts from its own lowest site, structure and spin, which a search of many sites, rebonded shapes and random moves had found in r²SCAN and HSE06, without strain and with an older build. HSE06 relaxed the atoms to 0.005 eV/Å without strain, and to 0.01 at each strain of the series. DD-r²SCAN and r²SCAN each moved the atoms again, without strain. Each method has its own lattice and elastic constants, and its cutoff's middle is 510 eV in HSE06, 570 eV in DD-r²SCAN and 570 eV in r²SCAN. DD-r²SCAN is a dielectric-dependent global hybrid on r²SCAN, whose 23.2% of exact exchange is the inverse of r²SCAN's optical permittivity. Each relaxed cell was searched for lower electronic states. A strained one starts from the unstrained structure and magnetic order, so another form may come lower under strain. Dipoles come from the stress less the perfect supercell's, averaged over the defect's own symmetry. Charged formation energies have Kumagai and Oba's correction, with r²SCAN's static permittivity and its slope in the strain. Their dipoles take the band edge's own slope, in place of the program's estimated offset.", "known_error": "Against measurements, and as a share of their mean size, HSE06 missed the volumes of 12 dopants in Si, Ge, GaAs and diamond by 20% on average, the pressure shifts of 16 levels in Si, Ge, GaAs and InP by 19%, and the traceless dipoles of 6 defects in Si and diamond by 26%, with every clear sign right. Most of those levels' shifts are largely the band's own. No other host was checked, and so no oxide or nitride.", "definitions": "Strain and stress are positive in tension. The conventional cell's a lies along x and its b in the plane of x and y, and tensors are listed as xx, yy, zz, yz, xz and xy. The elastic dipole is minus the formation energy's slope in the strain, with the atoms' chemical potentials fixed. The relaxation volume is that energy's slope in the pressure, where 1 Å³ is 6.24 meV/GPa. It's the crystal's change of volume at a fixed number of sites. An atom's listed neighbours are only its nearest, and may leave out bonds that are over about a tenth longer. So these volumes and the series leave out the new site that a vacancy's atom may take elsewhere, which its formation volume and enthalpy would include. A charged defect's values depend on where its electrons go, and have the Fermi level tied to the valence band's top unless they name the conduction band. Where a strain splits either edge, dipoles and slopes take its mean, while the series takes the highest valence state and the lowest conduction one. Under biaxial strain the crystal is a film on the named plane with a free face, and under uniaxial stress a bar along the named direction with free sides, both by linear elasticity. Slopes are for the printed orientation under each equivalent plane or direction. The series takes at each sign the one that lowers the energy most, as if the defect could turn. The values hold only for the printed form and its copies under the host's symmetry. Any form on an unlike site or along an unlike bond wasn't strained, though it can lie close in energy and have slopes of the other sign.", "notes": [], "host_crystal": {"space_group": "Ia-3", "a_b_c_Å": {"HSE06": [10.139, 10.139, 10.139], "DD-r²SCAN": [10.079, 10.079, 10.079], "r²SCAN": [10.157, 10.157, 10.157]}, "volume_per_atom_Å3": {"HSE06": 13.03, "DD-r²SCAN": 12.8, "r²SCAN": 13.1}, "bulk_modulus_GPa": {"HSE06": 171, "DD-r²SCAN": 186, "r²SCAN": 169}, "elastic_constants_in_HSE06_GPa": {"C11": 260, "C12": 127, "C44": 67}, "band_gap_eV": {"HSE06": 2.64, "DD-r²SCAN": 3.67, "r²SCAN": 1.67}, "gap_under_pressure_meV_per_GPa": {"HSE06": 37.1, "DD-r²SCAN": 35.6, "r²SCAN": 33.7}, "dipole_to_add_per_unit_charge_for_the_conduction_band_in_HSE06_eV": [6.3, 6.3, 6.3, 0.0, 0.0, 0.0]}, "states": [{"charge": 2, "net_spin_μB": 0, "structure_in_HSE06": {"point_group_within_0.1_Å": "1", "in_words": "One Ga has 5 O at 1.88 to 2.09 Å, and lies 0.19 Å from a site of In, which in the perfect crystal has 6 neighbours at a mean 2.19 Å. A site of O, which in the perfect crystal has 4 neighbours at a mean 2.18 Å, is empty, with 3 In at 2.27 to 2.41 Å and 1 Ga at 2.41 Å from its middle. The host's other largest moves are O by 0.44 Å.", "nearest_atoms_Å": ["Ga -0.67 0.63 -0.78", "O -2.06 1.61 -1.58", "O 0.15 1.70 0.65", "O -1.82 -0.53 0.32", "O 0.16 -0.87 -1.75", "O 0.59 1.74 -2.03", "In 1.69 1.02 1.95", "In 1.66 -2.08 -0.79", "In -1.06 -2.09 1.61"]}, "Bader_charges_and_volumes_in_HSE06": "Ga +1.97 e and 8.6 Å³; the perfect host's In +1.97 e and 12.1 Å³; the perfect host's O -1.32 e and 13.6 Å³", "elastic_dipole_eV": {"HSE06": [-5.2, -5.0, -5.0, 1.4, -1.9, 0.9], "DD-r²SCAN": [-5.9, -5.6, -5.7, 1.1, -2.0, 0.8], "r²SCAN": [-5.2, -4.9, -4.9, 1.0, -1.7, 0.6]}, "relaxation_volume_Å3": {"HSE06": -4.7, "DD-r²SCAN": -4.9, "r²SCAN": -4.7}, "relaxation_volume_with_the_Fermi_level_at_the_conduction_band_Å3": {"HSE06": 7.1, "DD-r²SCAN": 6.4, "r²SCAN": 6.1}, "slopes_of_the_formation_energy": {"meV_per_%_of_biaxial_strain": {"(0 0 1), (0 1 0)": {"HSE06": 53, "DD-r²SCAN": 59, "r²SCAN": 52}, "(1 0 0)": {"HSE06": 49, "DD-r²SCAN": 53, "r²SCAN": 47}}, "meV_per_%_of_strain_under_uniaxial_stress": {"[1 1 0]": {"HSE06": 5, "DD-r²SCAN": 10, "r²SCAN": 9}, "[1 -1 0]": {"HSE06": 30, "DD-r²SCAN": 31, "r²SCAN": 26}, "[1 0 -1]": {"HSE06": -7, "DD-r²SCAN": -6, "r²SCAN": -5}, "[1 0 1]": {"HSE06": 44, "DD-r²SCAN": 47, "r²SCAN": 40}, "[0 1 -1]": {"HSE06": 34, "DD-r²SCAN": 33, "r²SCAN": 29}, "[0 1 1]": {"HSE06": -2, "DD-r²SCAN": 3, "r²SCAN": 3}}}}], "agreement_of_the_methods": "Each of the defect's volumes and slopes has 3 methods. Of the 8 that aren't close to zero, they agree on every sign, and their range is a median 14% of the largest size.", "series_in_HSE06": {"hydrostatic_pressure": {"volume_change_%": [-1.5, 0.0, 1.5], "pressure_GPa": [2.66, 0.0, -2.47], "band_gap_eV": [2.734, 2.637, 2.543], "charge_+2": {"change_in_formation_energy_meV": [-81, 0, 70], "the_same_at_the_conduction_band_meV": [112, 0, -119], "mean_distance_from_Ga_to_its_5_nearest_O_Å": [1.964, 1.974, 1.983], "mean_distance_from_an_empty_site_of_O_to_its_neighbours_Å": [2.344, 2.361, 2.377]}}, "biaxial_strain_on_(0 0 1)_unless_another_is_named": {"strain_%": [-2.0, -1.0, 0.0, 1.0, 2.0], "stress_GPa": [-5.54, -2.7, 0.0, 2.56, 4.99], "volume_change_per_unit_strain": 1.02, "band_gap_eV": [2.72, 2.685, 2.637, 2.558, 2.467], "rise_of_the_valence_top_beyond_its_mean_slope_meV": [38, 15, 0, 13, 33], "charge_+2": {"plane": ["(0 1 0)", "(0 1 0)", null, "(1 0 0)", "(1 0 0)"], "change_in_formation_energy_meV": [-78, -35, 0, 65, 127], "the_same_at_the_conduction_band_meV": [87, 60, 0, -94, -214], "mean_distance_from_Ga_to_its_5_nearest_O_Å": [1.96, 1.967, 1.974, 1.981, 1.988], "mean_distance_from_an_empty_site_of_O_to_its_neighbours_Å": [2.345, 2.354, 2.361, 2.374, 2.387]}}, "uniaxial_stress_along_[1 1 0]_unless_another_is_named": {"strain_%": [-1.0, 0.0, 1.0], "stress_GPa": [-1.81, 0.0, 1.74], "volume_change_per_unit_strain": 0.35, "band_gap_eV": [2.654, 2.637, 2.612], "rise_of_the_valence_top_beyond_its_mean_slope_meV": [5, 0, 3], "charge_+2": {"direction": ["[1 0 1]", null, "[1 0 -1]"], "change_in_formation_energy_meV": [-38, 0, -5], "the_same_at_the_conduction_band_meV": [-5, 0, -56], "mean_distance_from_Ga_to_its_5_nearest_O_Å": [1.972, 1.974, 1.977], "mean_distance_from_an_empty_site_of_O_to_its_neighbours_Å": [2.357, 2.361, 2.362]}}}, "run_times": ["HSE06 relaxation and search for lower states of the perfect supercell, in the DFT code (160 atoms): 33 s on one H200.", "HSE06 relaxation and search for lower states, in the DFT code (159 atoms): 48 s on one H100.", "HSE06 relaxations and searches for lower states under strain of the perfect supercell, in the DFT code (160 atoms): 53 s on one H100.", "HSE06 relaxations and searches for lower states under strain of the perfect supercell, in the DFT code, 4 runs (160 atoms): 63 to 111 s each on one H200.", "HSE06 relaxations and searches for lower states under strain, in the DFT code (159 atoms): 210 s on one H100.", "DD-r²SCAN relaxation and search for lower states of the perfect supercell, in the DFT code (160 atoms): 50 s on one H100.", "DD-r²SCAN relaxation and search for lower states, in the DFT code (159 atoms): 44 s on one H100.", "r²SCAN relaxation and search for lower states of the perfect supercell, in the DFT code (160 atoms): 91 s on 16 vCPUs (AMD EPYC).", "r²SCAN relaxation and search for lower states, in the DFT code (159 atoms): 196 s on 16 vCPUs (Intel Xeon)."]}